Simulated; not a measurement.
{"material": "amorphous Ge₁₈Se₆₅.₆S₁₆.₄", "family": "chalcogenide glasses", "design": {"Ge": 18, "As": 0, "Sb": 0, "Si": 0, "Ga": 0, "chalcogens": {"Se": 80, "S": 20}}, "nominal_atomic_percent": {"Ge": 18, "Se": 65.6, "S": 16.4}, "method": "One small cell of this glass, which a learned potential quenched from the melt. r²SCAN-D3 in the DFT code relaxed the atoms without spin, in a cell whose volume the potential had set, and HSE06 was run on the result. A gap lies between a cell's highest filled and lowest empty levels at Γ. The gap without tail states leaves about four orbitals per hundred atoms out of each band. The formation energy is from the elements' crystals, with no correction. The quench is many orders of magnitude faster than any real melt's, and the glass has no hydrogen or pores, so a deposited film may be denser or lighter. This composition may crystallise or unmix when it is really melted. In tests r²SCAN-D3 lowered the potential's resting cells by 20 to 75 meV/atom, so the potential's structures are approximate.", "check_against_measurements": "None of these values has been checked against measurements.", "atoms_in_the_cell": {"Ge": 14, "S": 13, "Se": 52}, "shows_crystalline_order": false, "formation_energy_ev_per_atom": -0.081, "r2scan_gap_ev": 0.816, "r2scan_gap_without_tail_states_ev": 1.803, "hse06_gap_ev": 1.327, "hse06_gap_without_tail_states_ev": 2.415, "relaxation": {"converged": true, "steps": 38, "energy_change_ev": -3.212, "largest_force_left_ev_per_angstrom": 0.048}, "structure_from_the_learned_potential": {"cubic_cell_side_angstrom": 13.603, "positions_angstrom": {"Ge": [[12.595, 5.639, 11.407], [5.157, 6.459, 8.852], [8.531, 3.943, 6.102], [6.13, 9.746, 7.767], [7.287, 4.248, 9.417], [2.758, 11.839, 12.431], [11.329, 11.802, 2.728], [5.942, 12.126, 10.552], [10.183, 7.943, 12.496], [1.676, 13.598, 9.47], [8.166, 9.594, 0.419], [0.807, 11.573, 1.163], [8.909, 11.806, 8.702], [0.286, 9.803, 4.014]], "S": [[1.379, 11.636, 3.312], [8.185, 12.238, 10.777], [8.176, 8.774, 11.945], [9.486, 2.309, 1.05], [7.27, 2.982, 11.275], [3.278, 1.519, 6.696], [12.316, 7.004, 6.326], [11.187, 11.946, 8.649], [8.193, 13.45, 7.332], [0.623, 8.152, 2.516], [12.512, 4.625, 9.403], [12.244, 11.139, 0.799], [2.08, 10.086, 0.069]], "Se": [[3.732, 4.923, 1.288], [1.893, 6.143, 8.404], [8.432, 6.324, 5.908], [10.295, 3.121, 4.727], [8.503, 9.604, 7.9], [12.164, 0.357, 3.275], [11.714, 2.231, 6.375], [6.132, 8.954, 1.483], [13.129, 8.728, 7.338], [8.156, 3.586, 2.305], [8.55, 11.946, 0.368], [5.203, 4.131, 8.292], [11.601, 10.193, 4.421], [1.906, 11.38, 10.248], [7.013, 8.788, 3.687], [1.464, 13.511, 13.554], [5.25, 9.946, 9.944], [12.652, 2.621, 13.236], [0.452, 4.462, 12.879], [13.421, 4.89, 3.624], [0.761, 5.75, 5.687], [6.427, 4.403, 12.725], [2.18, 2.515, 5.03], [5.08, 12.265, 12.772], [7.305, 6.574, 9.844], [10.313, 5.625, 12.057], [3.417, 1.282, 10.478], [1.904, 13.46, 7.083], [9.196, 3.443, 8.31], [3.331, 6.866, 10.337], [11.778, 12.909, 10.537], [1.415, 9.355, 6.073], [0.052, 7.772, 11.356], [4.659, 7.74, 12.593], [5.011, 7.813, 6.909], [12.451, 6.82, 2.731], [11.403, 3.373, 1.475], [11.777, 9.193, 11.257], [7.391, 12.345, 5.6], [13.211, 1.116, 9.918], [2.985, 4.676, 5.23], [12.047, 0.047, 5.589], [3.022, 7.022, 0.448], [8.957, 12.081, 2.681], [1.022, 4.064, 9.129], [6.941, 1.922, 3.427], [10.06, 8.397, 1.229], [6.439, 2.937, 5.503], [5.325, 11.509, 6.363], [4.185, 3.701, 12.951], [7.499, 6.49, 3.748], [5.177, 0.347, 9.198]]}}, "structure_relaxed_by_dft": {"cubic_cell_side_angstrom": 13.603, "positions_angstrom": {"Ge": [[12.498, 5.642, 11.857], [5.316, 6.411, 9.16], [8.523, 4.129, 6.177], [5.927, 9.782, 7.711], [7.228, 3.954, 9.451], [2.794, 12.309, 12.496], [11.681, 12.096, 2.757], [5.772, 12.505, 10.187], [10.11, 8.026, 12.704], [1.47, 0.032, 9.133], [8.327, 9.701, 0.811], [1.183, 11.634, 1.355], [8.697, 12.04, 8.411], [0.264, 9.697, 4.158]], "S": [[1.767, 11.209, 3.474], [8.006, 12.653, 10.431], [8.096, 8.924, 12.309], [8.938, 2.696, 0.57], [7.11, 2.531, 11.183], [3.042, 0.51, 5.827], [12.478, 6.226, 6.142], [10.954, 11.923, 8.484], [7.739, 13.495, 6.937], [0.594, 8.217, 2.486], [12.331, 5.053, 9.7], [12.611, 11.4, 0.863], [2.38, 10.362, 13.561]], "Se": [[3.652, 4.347, 1.084], [1.924, 6.057, 8.194], [8.822, 6.451, 6.675], [10.2, 3.543, 4.58], [8.313, 9.783, 7.799], [12.932, 0.377, 3.485], [11.836, 2.678, 6.051], [6.649, 8.967, 2.333], [12.733, 8.069, 7.277], [8.192, 4.242, 1.901], [8.707, 12.046, 0.495], [5.136, 4.184, 8.355], [11.648, 10.433, 4.462], [1.476, 11.763, 10.598], [8.055, 9.075, 4.221], [1.995, 0.144, 0.628], [5.018, 10.291, 9.831], [12.267, 2.24, 12.929], [0.125, 4.076, 13.145], [0.287, 4.724, 3.388], [1.08, 5.659, 5.621], [6.052, 3.66, 12.699], [2.11, 2.054, 4.568], [5.066, 12.976, 12.388], [7.497, 6.248, 10.082], [10.206, 5.67, 12.523], [3.195, 1.551, 9.658], [1.663, 12.758, 6.882], [9.01, 3.009, 8.227], [3.585, 7.123, 10.628], [11.658, 13.076, 10.239], [1.038, 9.078, 6.341], [13.48, 7.787, 12.227], [4.726, 7.42, 12.727], [5.106, 7.659, 7.131], [12.731, 6.585, 2.626], [10.975, 2.016, 1.243], [11.714, 8.968, 11.224], [7.086, 12.183, 5.289], [12.965, 1.213, 9.392], [2.499, 3.801, 6.148], [11.86, 0.414, 5.619], [3.09, 6.604, 0.535], [9.358, 12.696, 2.635], [0.762, 4.332, 9.237], [6.924, 2.669, 3.223], [10.353, 8.629, 1.39], [6.351, 3.815, 5.14], [5.081, 11.244, 6.026], [3.644, 3.208, 12.687], [9.38, 7.136, 4.486], [5.022, 0.54, 8.58]]}}, "run_times": ["a learned potential's quench at 0.5 K/ps in LAMMPS, 4 melts to a run, 4 runs (399 to 401 atoms): 5,614 to 5,779 s each on 4 vCPUs (AMD EPYC).", "a learned potential's quench of 6 small cells in LAMMPS (79 atoms): 238 s on 4 vCPUs (AMD EPYC).", "r²SCAN-D3 relaxation, 6 runs (78 to 81 atoms): 350 to 1,042 s each on 16 vCPUs (AMD EPYC, Intel Xeon).", "r²SCAN-D3 single point, 6 runs (78 to 81 atoms): 10 to 23 s each on 16 vCPUs (AMD EPYC, Intel Xeon).", "HSE06 single point, 6 runs (78 to 81 atoms): 39 to 70 s each on 16 vCPUs (AMD EPYC, Intel Xeon)."]}